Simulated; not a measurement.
{"formula": "LaGd3S6", "space_group": "P2_1/m", "property": "band gap", "method": {"name": "HSE06, without phonons or spin–orbit coupling", "program": "dft", "known_error": "In our tests on 150 semiconductors to which it gave 1 to 4 eV, HSE06 missed the measured gap by 0.3 eV on average, and was up to about 1 eV too narrow in ionic ones."}, "notes": ["HSE06 with spin–orbit coupling isn't set up here for magnets.", "The remaining notes are on the crystal's structure and ground state.", "r²SCAN can choose the wrong magnetic order, or give one to a crystal that really has none."], "caution": "The crystal's structure or ground state is in some doubt; see the notes after the results.", "structure": {"cell": {"a": 11.19, "b": 4.057, "c": 11.482, "beta": 108.53}, "sites": [["La", "2e", 0.0499, 0.25, 0.1936], ["Gd", "2e", 0.1614, 0.25, 0.5868], ["Gd", "2e", 0.4423, 0.25, 0.3323], ["Gd", "2e", 0.68, 0.25, 0.0026], ["S", "2e", 0.1181, 0.25, 0.9623], ["S", "2e", 0.3953, 0.25, 0.5582], ["S", "2e", 0.4775, 0.25, 0.1105], ["S", "2e", 0.7337, 0.25, 0.7721], ["S", "2e", 0.805, 0.25, 0.2519], ["S", "2e", 0.9178, 0.25, 0.5941]], "relaxed_in": "r²SCAN", "starting_structure": "a guess, made by putting other elements into another crystal's structure, and relaxing or resizing it with learned potentials"}, "values": {"band_gap_eV": 1.88, "gap_type": "direct", "valence_top_at": "Γ", "conduction_bottom_at": "Γ", "least_direct_gap_eV": 1.88, "band_gap_with_spin_orbit_eV": null}, "ground_state": {"method": "r²SCAN", "program": "dft", "energy_above_hull_meV_per_atom": 0, "band_gap_eV": 1.43, "magnetic_order": "antiferromagnetic", "kind_of_order_is_decided_in_this_method": false}, "notes_on_the_results": {"notes": ["The remaining notes are on the crystal's structure and ground state.", "The magnetic order is undecided, since the lowest states are too close to rank with confidence."]}, "run_times": {"this_property": ["HSE06 single point with band energies (20 atoms, 18 k-points, bands at 3 k-points, spin-polarised): 66 s on 16 vCPUs (AMD EPYC).", "PBEsol+U single point (20 atoms, 8 k-points, spin-polarised): 36 s on 4 vCPUs (Intel Xeon).", "HSE06 single point (20 atoms, 18 k-points, spin-polarised): 96 s on 16 vCPUs (Intel Xeon).", "Together these used 46 vCPU-minutes."]}}